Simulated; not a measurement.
{"formula": "Sr3MgGe2O8", "space_group": "C2/c", "property": "effective masses", "method": {"name": "r²SCAN without spin–orbit coupling or phonons, as the bare bands' conductivity masses, averaged over each edge's carriers at 300 K", "program": "The DFT code and BoltzTraP2 26.3.1", "known_error": "We have no test on bands as narrow as its holes', whose masses depend strongly on the functional, and whose real carriers often hop as small polarons, while in our tests the electrons' masses of 12 semiconductors were 8% off HSE06's."}, "notes": ["A carrier's mass is the harmonic mean over directions.", "The distance to the next band is the least at one k-point, among the states within 0.1 eV of the edge.", "The remaining notes are on the crystal's structure and ground state.", "The gap in r²SCAN is typically 20 to 30% too narrow, by our tests."], "values": {"electron_mass_mₑ": 0.42, "electron_masses_by_direction_mₑ": {"at 25° from a": 0.41, "along b": 0.42, "at 9° from [101]": 0.43}, "electron_density_of_states_mass_mₑ": 0.41, "effective_density_of_conduction_states_at_300_K_per_cm3": 6.7e+18, "conduction_bottom_at": "Γ", "distance_to_the_next_conduction_band_eV": 0.83, "hole_mass_mₑ": 5.2, "hole_masses_by_direction_mₑ": {"along a": 2.8, "along b": 6.1, "along c": 16}, "hole_density_of_states_mass_mₑ": 9.0, "effective_density_of_valence_states_at_300_K_per_cm3": 6.7e+20, "valence_top_at": "Γ", "distance_to_the_next_valence_band_eV": 0.0}, "structure": {"cell": {"a": 9.614, "b": 5.608, "c": 14.072, "beta": 90.97}, "sites": [["Sr", "4e", 0, 0.0624, 0.25], ["Sr", "8f", 0.1732, 0.4804, 0.5846], ["Mg", "4a", 0, 0, 0], ["Ge", "8f", 0.1592, 0.4819, 0.8616], ["O", "8f", 0.0609, 0.2234, 0.8812], ["O", "8f", 0.0748, 0.2878, 0.4259], ["O", "8f", 0.1784, 0.4051, 0.2484], ["O", "8f", 0.1826, 0.0507, 0.075]], "relaxed_in": "r²SCAN", "starting_structure": "a guess, made by putting other elements into another crystal's structure, and relaxing or resizing it with learned potentials"}, "ground_state": {"method": "r²SCAN", "program": "dft", "energy_above_hull_meV_per_atom": 1, "magnetic_order": "none"}, "run_times": {"this_property": ["r²SCAN single point with band energies, 6 runs (28 atoms, 32 k-points): from 16 s (bands at 43 k-points) to 60 s (bands at 320 k-points) on 16 vCPUs (AMD EPYC), summing to 3.6 min.", "BoltzTraP2, band interpolation and Boltzmann transport (28 atoms, 17 bands, 647 irreducible k-points): 30 s on 4 vCPUs (AMD EPYC).", "Together these used 60 vCPU-minutes."]}}